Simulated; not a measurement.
{"formula": "Ge2Ta2O8(SO4)", "space_group": "Cc", "property": "effective masses", "method": {"name": "r²SCAN without spin–orbit coupling or phonons, as the bare bands' conductivity masses, averaged over each edge's carriers at 300 K", "program": "The DFT code and BoltzTraP2 26.3.1"}, "notes": ["A carrier's mass is the harmonic mean over directions.", "The distance to the next band is the least at one k-point, among the states within 0.1 eV of the edge.", "Spin–orbit coupling on its heavy atoms can change the masses markedly.", "Values are capped at 50 mₑ. A heavier mass is only rough, and the interpolation's noise can make it far too light.", "Coordinates of k are in the reciprocal axes of the conventional cell.", "The remaining notes are on the crystal's structure and ground state.", "In a wide-gap oxide of Ti, V, Nb, Ta, Mo or W, the gap in r²SCAN is typically 0 to 15% below the measured edge of absorption, by our tests.", "With spin–orbit coupling a gap in r²SCAN is usually too narrow, so it needn't be nearer the real one than the gap without."], "caution": "Some of these results are doubtful; see the notes after them.", "values": {"electron_mass_mₑ": 9.1, "electron_masses_by_direction_mₑ": {"at 11° from [10−1]": 8.0, "at 22° from [101]": 8.5, "along b": 11}, "electron_density_of_states_mass_mₑ": 11, "effective_density_of_conduction_states_at_300_K_per_cm3": 8.7e+20, "conduction_bottom_at": "near k = (0, 0.34, 0)", "distance_to_the_next_conduction_band_eV": 0.0, "hole_mass_mₑ": 7.1, "hole_masses_by_direction_mₑ": {"along c": 3.6, "along b": 7.1, "normal to the bc plane": "over 50"}, "hole_density_of_states_mass_mₑ": 8.3, "effective_density_of_valence_states_at_300_K_per_cm3": 6e+20, "valence_top_at": "Γ", "distance_to_the_next_valence_band_eV": 0.03}, "structure": {"cell": {"a": 15.599, "b": 8.957, "c": 9.35, "beta": 126.04}, "sites": [["Ge", "4a", 0, 0.0316, 0], ["Ge", "4a", 0.1438, 0.3919, 0.517], ["Ta", "4a", 0.1202, 0.2514, 0.841], ["Ta", "4a", 0.3889, 0.2609, 0.6722], ["S", "4a", 0.3609, 0.1065, 0.0084], ["O", "4a", 0.0221, 0.3272, 0.3392], ["O", "4a", 0.0769, 0.0875, 0.6758], ["O", "4a", 0.0759, 0.14, 0.963], ["O", "4a", 0.1537, 0.3694, 0.7096], ["O", "4a", 0.1509, 0.4189, 0.9887], ["O", "4a", 0.2383, 0.2861, 0.5216], ["O", "4a", 0.2721, 0.1789, 1.0027], ["O", "4a", 0.3541, 0.0544, 0.5296], ["O", "4a", 0.3494, 0.1347, 0.8448], ["O", "4a", 0.4093, 0.428, 0.8103], ["O", "4a", 0.4223, 0.3532, 0.5327], ["O", "4a", 0.4591, 0.1689, 0.1651]], "relaxed_in": "r²SCAN", "starting_structure": "a guess, made by putting other elements into another crystal's structure, and relaxing or resizing it with learned potentials"}, "ground_state": {"method": "r²SCAN", "program": "dft", "energy_above_hull_meV_per_atom": 5, "magnetic_order": "none"}, "notes_on_the_results": {"notes": ["Holes, whose edge lies at Γ: 3.57 mₑ along c, 7.14 along b and 310 normal to the bc plane, with a harmonic mean of 7.09. Their density-of-states mass, with all bands and valleys, is 8.30 mₑ. At the edge's own wavevector, the next band lies 0.25 eV lower. Among the states within 0.1 eV of the edge, that vertical distance falls to about 0.03 eV.", "The remaining notes are on the crystal's structure and ground state.", "The ground state's band edges weren't searched for again with spin–orbit coupling, so its gap with that may be too wide."], "on_the_method": {"known_error": "We have no test on bands as narrow as its electrons' and holes', whose masses depend strongly on the functional, and whose real carriers often hop as small polarons."}}, "run_times": {"this_property": ["r²SCAN single point with band energies, 5 runs (34 atoms, 24 k-points): from 25 s (bands at 37 k-points) to 3.0 min (bands at 320 k-points) on 16 vCPUs (AMD EPYC), summing to 9.9 min.", "r²SCAN single point with band energies (34 atoms, 24 k-points, bands at 1 k-point): 29 s on 4 vCPUs (Intel Xeon).", "BoltzTraP2, band interpolation and Boltzmann transport (34 atoms, 13 bands, 525 irreducible k-points): 8 s on 4 vCPUs (AMD EPYC).", "Together these used 2.7 vCPU-hours."]}}